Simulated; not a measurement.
{"formula": "Mn6Rh5Pt", "space_group": "Cmmm", "property": "plasma frequency and Fermi velocity", "method": {"name": "r²SCAN", "program": "The DFT code and BoltzTraP2 26.3.1", "known_error": "In our tests on 28 metals, its plasma frequencies missed the measured ones by 13% in the median and were mostly too high, most of all in the magnets Fe and FeSn, at 1.7 and 2.6 times the measured."}, "notes": ["BoltzTraP2 interpolated the bands from 1881 irreducible k-points. The sums over the Fermi surface are at 300 K, without spin–orbit coupling. The plasma frequency is Drude's, unscreened. All electrons are taken to have one mean free path λ, which isn't calculated. Correlations that make electrons heavier are left out.", "These are the figures of the magnetic order that is given, and can change much with that order.", "The remaining notes are on the crystal's structure and ground state.", "r²SCAN can give a metal moments that are too large, or that the real one lacks, and can choose the wrong order.", "r²SCAN's large moments on Mn made several metals' volumes over 5% too large in our tests."], "caution": "The crystal's structure or ground state is in some doubt; see the notes after the results.", "structure": {"cell": {"a": 4.263, "b": 12.86, "c": 6.202}, "sites": [["Mn", "4k", 0, 0, 0.2459], ["Mn", "8n", 0, 0.3325, 0.2481], ["Rh", "2b", 0.5, 0, 0], ["Rh", "4i", 0, 0.1678, 0], ["Rh", "4j", 0, 0.1676, 0.5], ["Pt", "2c", 0.5, 0, 0.5]], "relaxed_in": "r²SCAN", "starting_structure": "a guess, made by putting other elements into another crystal's structure, and relaxing or resizing it with learned potentials"}, "values": {"plasma_frequency_eV": 3.44, "rms_fermi_velocity_1e5_m_per_s": 3.69, "resistivity_times_mean_free_path_1e-16_ohm_m2": 17.2, "lowest_plasma_frequency_eV": 2.28, "highest_plasma_frequency_eV": 4.04, "resistivity_times_mean_free_path_along_best_axis_1e-16_ohm_m2": 12.2, "resistivity_times_mean_free_path_along_worst_axis_1e-16_ohm_m2": 34.1}, "ground_state": {"method": "r²SCAN", "program": "dft", "energy_above_hull_meV_per_atom": 9, "magnetic_order": "antiferromagnetic"}, "notes_on_the_results": {"notes": ["The plasma frequency is 4.04 eV along c, 3.73 along a and 2.28 along b, with a root mean square of 3.44. On their own k-mesh, these sums have 0.47 states per eV and atom at the Fermi level.", "The resistivity times λ is 12.2 × 10⁻¹⁶ Ω m² along c, 15.7 along a and 34.1 along b, with a harmonic mean of 17.2.", "The remaining notes are on the crystal's structure and ground state.", "Against the structure on which the magnetic orders were first compared, the lowest one's relaxation strains the crystal by up to 2.0%."]}, "run_times": {"this_property": ["r²SCAN single point with band energies, 25 runs (24 atoms, 270 k-points, spin-polarised): from 45 s (bands at 125 k-points) to 2.6 min (bands at 160 k-points) on 16 vCPUs, summing to 46 min.", "BoltzTraP2, band interpolation and Boltzmann transport, 5 runs (24 atoms, 26 bands): from 5 s (50 irreducible k-points) to 25 s (1,881 irreducible k-points) on 4 vCPUs (Intel Xeon), summing to 55 s.", "Together these used 12 vCPU-hours."]}}